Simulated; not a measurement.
{"title": "Ar dissolved in Ni₃Si, between its sites and at its vacancies", "series": ["Ar in silicides, at vacancies", "Ar in silicides, between the sites", "Light impurities in Ni₃Si, at Ni vacancies", "Light impurities in Ni₃Si, at Si vacancies", "Light impurities in Ni₃Si, between the sites"], "method": "Plane-wave PAW DFT in VASP 6.6.1, in a neutral periodic cell of the ideal crystal, of fixed size, with no spin–orbit coupling. The supercells have no spin, though PBEsol tested the guest's main structures for a moment. The learned potentials PET-MAD-S 1.6 and PET-OMat-S 1.0 proposed structures and shaped the optimiser's steps, and give none of the values. r²SCAN relaxed them with quicker settings: a coarse 2×2×2 k-mesh, a smearing of 0.2 eV, a cutoff of 400 eV, and softer PAW datasets, some with fewer semicore shells. Those also gave the guest's force constants, by central differences with the host held still. Its final energies are single points at 500 eV, with the recommended or harder datasets, on a 6×6×6 mesh in the coarse mesh's density (Harris's energy), extrapolated from a smearing of 0.1 eV to none. For those each structure was given any symmetry that it had within 0.1 Å, and stretched to those datasets' lattice, which was relaxed at 800 eV. r²SCAN+rVV10, PBEsol and RPBE gave single points at those structures on the coarse mesh, stretched to each one's own lattice (for r²SCAN+rVV10 only to first order, by the pressure), and take r²SCAN's correction for the mesh and its force constants. Each relaxed its own gases and elements.", "search": "Each potential relaxed the guest from starts all over the crystal and within 2.8 Å of each vacancy, and shook the lowest forms. Forms with a neighbour of another element in the vacancy, and the guest at that neighbour's site, were also sought. r²SCAN screened the unlike low ones by single points, and relaxed the likeliest. A lower form can be missed, and the guest meets no other defect or guest. Twenty random cases were searched again, harder and from another seed but with the same potentials. They gave no lower interstitial, and one trap that was 0.04 eV lower. ", "definitions": "A solution energy is that of putting one guest atom in the crystal, in the lowest form found, and is positive where that costs energy. It's static unless it has the zero-point energies, of the guest and the gas alone. At a vacancy the guest may take the empty site or lie beside it, and the removed atom joins its own pure element (face-centred cubic Ni; diamond-cubic Si), so those energies are lower in a crystal that is poor in that element, and the sites are not for one equilibrium. A binding energy is that gained when an interstitial guest meets a vacancy that is already there. A solubility is the guests per host atom in equilibrium with 1 bar of each named gas, for an ideal gas and guests that don't meet. Above about −2 it only says how far the guest's activity must fall for the solution to be dilute, and any compound that the guest forms with the host would cap it. Values at a temperature count the guest's own harmonic vibrations and its equivalent places, but not the host's vibrations, expansion, melting or changes of phase, which can be worth a decade or two. A relaxation volume is the defect's swelling of the crystal at a fixed shape: the rise in the cell's pressure times its volume, over the bulk modulus for an even scaling of the perfect crystal. A free crystal's can differ much where the crystal is anisotropic or its atoms shift under pressure, and a small one even in sign. The strain energy is roughly what the even swelling would release, and hasn't been taken off.", "known_errors": "We found no sound measurement for this sort of guest and host, so these values are unchecked. In tests, a still finer mesh moved solution and binding energies by up to 0.07 eV (6%) in eight cases, harder datasets at 600 eV by up to 0.04 eV (1%) in six, and a self-consistent density moved five solution energies by up to 0.03 eV (1%). Seventeen metals' vacancies were within 3% of a second program's. The fine mesh's own correction can be 0.6 eV (20 to 60%), so the other methods, which borrow it, aren't wholly independent. The cell's size wasn't tested. Relaxation volumes come from the coarse mesh, and were up to 12% off for five interstitials, and probably about 20% for copper's vacancy, though one doubtful test gave 50%.", "doubts": ["Some of these results are doubtful; see the notes after them."], "host": {"name": "Ni₃Si", "structure": "Cu₃Au type", "space_group": "Pm-3m (221)", "r²SCAN lattice constants, Å": [3.466, 3.466, 3.466], "r²SCAN bulk modulus, under a uniform stretch with no relaxation, GPa": 239, "supercell": "108 sites, about 10 Å or more from their images", "formation energy, eV per atom": {"r²SCAN": -0.44, "r²SCAN+rVV10": -0.46, "PBEsol": -0.53, "RPBE": -0.43}, "r²SCAN mean Bader charges, e": {"Ni": -0.16, "Si": 0.47}}, "forms": {"as an interstitial": {"solution energy, eV": {"from Ar gas": {"static": {"r²SCAN": 11.83, "r²SCAN+rVV10": 11.86, "PBEsol": 11.59, "RPBE": 11.15}, "with zero-point energies": {"r²SCAN": 11.87, "r²SCAN+rVV10": 11.9, "PBEsol": 11.63, "RPBE": 11.19}}}, "agreement": "r²SCAN, r²SCAN+rVV10, PBEsol and RPBE put the static solution energy from Ar gas from 11.15 to 11.86 eV, a spread of 6% of r²SCAN's value.", "log₁₀ of the solubility in this form": {"under Ar": {"100 °C": {"r²SCAN": -165.6, "r²SCAN+rVV10": -166.1, "PBEsol": -162.3, "RPBE": -156.2}, "400 °C": {"r²SCAN": -94.2, "r²SCAN+rVV10": -94.5, "PBEsol": -92.4, "RPBE": -89.0}, "800 °C": {"r²SCAN": -61.1, "r²SCAN+rVV10": -61.3, "PBEsol": -59.9, "RPBE": -57.8}}}, "r²SCAN's lowest form": {"form": "The guest is on a site of Si, 0.35 Å from its centre. Site with no atom of its own within 0.7 Å: Ni (2.7 Å from the guest). An atom of Si (2.9 Å from the guest) stands on a site of Ni. An atom of Ni (2.3 Å from the guest) lies off the sites, or shares one. An atom of Ni (3.2 Å from the guest) lies off the sites, or shares one.", "guest's nearest atoms' distances, Å": {"Ni": [2.28, 2.35, 2.43, 2.46, 2.52, 2.55, 2.59, 2.66, 2.72, 2.83, 2.91], "Si": [2.92]}, "guest's Bader charge, e": -0.19, "guest's Bader volume, Å³": 12.9, "quanta of the guest's vibrations, meV": [22, 25, 33], "relaxation volume, Å³": 30.9, "strain energy of the fixed cell, eV": 0.64}, "other low forms": [{"static energy over that form, eV": {"r²SCAN": 0.07, "r²SCAN+rVV10": 0.07, "PBEsol": 0.02, "RPBE": 0.0}, "in r²SCAN": {"form": "The guest is on a site of Si, 0.53 Å from its centre. An atom of Si (2.4 Å from the guest) lies off the sites, or shares one.", "guest's nearest atoms' distances, Å": {"Ni": [2.33, 2.33, 2.38, 2.38, 2.57, 2.68, 2.68, 2.68, 2.88, 2.88], "Si": [2.4, 2.99]}, "guest's Bader charge, e": -0.24, "guest's Bader volume, Å³": 12.8, "quanta of the guest's vibrations, meV": [24, 25, 35], "relaxation volume, Å³": 31.3, "strain energy of the fixed cell, eV": 0.65, "atoms around the guest (x y z from it, Å)": "Ni -1.88 0.06 -1.38; Ni 0.06 -1.88 -1.38; Ni 1.93 0.06 -1.40; Ni 0.06 1.93 -1.40; Si 0.50 0.50 2.29; Ni -1.77 -1.77 0.54; Ni 1.85 1.85 0.58; Ni -1.81 1.91 0.52; Ni 1.91 -1.81 0.52; Ni -1.69 0.08 2.33; Ni 0.08 -1.69 2.33; Si 0.03 0.03 -2.99; Ni 2.47 -0.08 2.19; Ni -0.08 2.47 2.19; Si -3.39 0.06 0.53; Si 0.06 -3.39 0.53"}}, {"static energy over that form, eV": {"r²SCAN": 0.08, "r²SCAN+rVV10": 0.08, "PBEsol": 0.03, "RPBE": 0.01}, "in r²SCAN": {"form": "The guest is on a site of Si, 0.51 Å from its centre. Site with no atom of its own within 0.7 Å: Ni (2.9 Å from the guest). An atom of Si (2.4 Å from the guest) lies off the sites, or shares one. An atom of Ni (3.4 Å from the guest) lies off the sites, or shares one.", "guest's nearest atoms' distances, Å": {"Ni": [2.34, 2.35, 2.35, 2.4, 2.62, 2.62, 2.68, 2.68, 2.84, 3.01, 3.01], "Si": [2.43, 3.0]}, "guest's Bader charge, e": -0.23, "guest's Bader volume, Å³": 12.8, "quanta of the guest's vibrations, meV": [25, 26, 35], "relaxation volume, Å³": 31.2, "strain energy of the fixed cell, eV": 0.65, "atoms around the guest (x y z from it, Å)": "Ni 0.00 1.88 -1.38; Ni -1.90 -0.07 -1.39; Ni 1.90 -0.07 -1.39; Ni 0.00 -1.92 -1.44; Si 0.00 -0.64 2.35; Ni -1.84 1.80 0.50; Ni 1.84 1.80 0.50; Ni -1.80 -1.91 0.54; Ni 1.80 -1.91 0.54; Ni 0.00 1.62 2.34; Si 0.00 -0.02 -3.00; Ni -2.03 0.03 2.22; Ni 2.03 0.03 2.22; Ni 0.00 -2.66 2.14; Si 0.00 3.37 0.53"}}]}, "at the Ni vacancy": {"lone vacancy's formation energy, eV": {"r²SCAN+rVV10": 1.67, "PBEsol": 1.72, "RPBE": 1.45}, "solution energy, with the making of the vacancy, eV": {"from Ar gas": {"static": {"r²SCAN": 8.74, "r²SCAN+rVV10": 8.67, "PBEsol": 8.5, "RPBE": 8.55}, "with zero-point energies": {"r²SCAN": 8.78, "r²SCAN+rVV10": 8.71, "PBEsol": 8.54, "RPBE": 8.59}}}, "binding energy, eV": {"static": {"r²SCAN": 4.67, "r²SCAN+rVV10": 4.86, "PBEsol": 4.81, "RPBE": 4.05}, "with zero-point energies": {"r²SCAN": 4.67, "r²SCAN+rVV10": 4.86, "PBEsol": 4.81, "RPBE": 4.05}}, "log₁₀ of the vacancies per host atom that would trap half of the guests": {"100 °C": {"r²SCAN": -62.5, "r²SCAN+rVV10": -65.2, "PBEsol": -64.3, "RPBE": -54.0}, "400 °C": {"r²SCAN": -34.4, "r²SCAN+rVV10": -35.8, "PBEsol": -35.3, "RPBE": -29.6}, "800 °C": {"r²SCAN": -21.3, "r²SCAN+rVV10": -22.2, "PBEsol": -21.9, "RPBE": -18.3}}, "in r²SCAN": {"form": "The guest is on a site of Si, 0.27 Å from its centre. An atom of Si (2.8 Å from the guest) stands on a site of Ni.", "guest's nearest atoms' distances, Å": {"Ni": [2.4, 2.5, 2.5, 2.5, 2.5, 2.63, 2.63, 2.67, 2.67, 2.67, 2.67], "Si": [2.77]}, "guest's Bader charge, e": -0.19, "guest's Bader volume, Å³": 13.0, "quanta of the guest's vibrations, meV": [24, 25, 31], "relaxation volume, Å³": 12.8, "strain energy of the fixed cell, eV": 0.11, "atoms around the guest (x y z from it, Å)": "Ni -1.70 -1.70 0.00; Ni -1.66 0.20 1.85; Ni 0.20 -1.66 1.85; Ni -1.66 0.20 -1.85; Ni 0.20 -1.66 -1.85; Ni -1.69 2.02 0.00; Ni 2.02 -1.69 0.00; Ni 2.02 0.20 1.73; Ni 0.20 2.02 1.73; Ni 2.02 0.20 -1.73; Ni 0.20 2.02 -1.73; Si 1.96 1.96 0.00; Si -3.27 0.18 0.00; Si 0.18 -3.27 0.00; Si 0.20 0.20 3.43; Si 0.20 0.20 -3.43"}}, "at the Si vacancy": {"lone vacancy's formation energy, eV": {"r²SCAN+rVV10": 3.87, "PBEsol": 4.1, "RPBE": 3.37}, "solution energy, with the making of the vacancy, eV": {"from Ar gas": {"static": {"r²SCAN": 8.97, "r²SCAN+rVV10": 8.93, "PBEsol": 8.94, "RPBE": 8.74}, "with zero-point energies": {"r²SCAN": 9.0, "r²SCAN+rVV10": 8.96, "PBEsol": 8.97, "RPBE": 8.77}}}, "binding energy, eV": {"static": {"r²SCAN": 6.57, "r²SCAN+rVV10": 6.8, "PBEsol": 6.75, "RPBE": 5.78}, "with zero-point energies": {"r²SCAN": 6.58, "r²SCAN+rVV10": 6.81, "PBEsol": 6.75, "RPBE": 5.79}}, "log₁₀ of the vacancies per host atom that would trap half of the guests": {"100 °C": {"r²SCAN": -87.9, "r²SCAN+rVV10": -91.0, "PBEsol": -90.2, "RPBE": -77.0}, "400 °C": {"r²SCAN": -48.3, "r²SCAN+rVV10": -50.0, "PBEsol": -49.5, "RPBE": -42.2}, "800 °C": {"r²SCAN": -29.9, "r²SCAN+rVV10": -31.0, "PBEsol": -30.6, "RPBE": -26.1}}, "in r²SCAN": {"form": "The guest is on a site of Si, 0.0 Å from its centre.", "guest's nearest atoms' distances, Å": {"Ni": [2.6, 2.6, 2.6, 2.6, 2.6, 2.6, 2.6, 2.6, 2.6, 2.6, 2.6, 2.6]}, "guest's Bader charge, e": -0.18, "guest's Bader volume, Å³": 13.3, "quanta of the guest's vibrations, meV": [22, 22, 22], "relaxation volume, Å³": 11.5, "strain energy of the fixed cell, eV": 0.09, "atoms around the guest (x y z from it, Å)": "Ni 1.84 1.84 0.00; Ni -1.84 1.84 0.00; Ni 1.84 -1.84 0.00; Ni -1.84 -1.84 0.00; Ni 1.84 0.00 1.84; Ni -1.84 0.00 1.84; Ni 0.00 1.84 1.84; Ni 0.00 -1.84 1.84; Ni 1.84 0.00 -1.84; Ni -1.84 0.00 -1.84; Ni 0.00 1.84 -1.84; Ni 0.00 -1.84 -1.84; Si 3.44 0.00 0.00; Si -3.44 0.00 0.00; Si 0.00 3.44 0.00; Si 0.00 -3.44 0.00; Si 0.00 0.00 3.44; Si 0.00 0.00 -3.44"}}}, "notes_on_the_results": {"doubts": ["In the lowest interstitial at least one of the host's atoms has left its own site, which may take a high barrier. The values assume that such an atom stays near, though it may go off altogether and leave the guest with a vacancy. By the quicker settings, the guest in the undisturbed crystal lies about 0.8 eV higher, and would have a higher solution energy, a stronger binding to vacancies and perhaps a lower barrier, by up to that much.", "The fixed cell holds 0.64 eV of strain with the lowest interstitial, and in a larger one its energy would probably be lower by half of that or more."]}, "run_times": ["a perfect crystal, relaxed in r²SCAN in VASP, 4 runs (1 to 4 atoms): 64 to 166 s each on 32 vCPUs (AMD EPYC, Intel Xeon).", "a perfect crystal, relaxed in PBEsol in VASP, 3 runs (1 to 4 atoms): 35 to 103 s each on 32 vCPUs (AMD EPYC, Intel Xeon).", "a perfect crystal, relaxed in RPBE in VASP, 3 runs (1 to 4 atoms): 33 to 78 s each on 32 vCPUs (AMD EPYC, Intel Xeon).", "a perfect crystal, relaxed in r²SCAN+rVV10 in VASP, 3 runs (1 to 4 atoms): 77 to 178 s each on 32 vCPUs (AMD EPYC, Intel Xeon).", "a reference gas, relaxed in r²SCAN in VASP, with its vibrations (1 atoms): 55 s on 16 vCPUs (AMD EPYC).", "a reference gas, relaxed in PBEsol in VASP, with its vibrations (1 atoms): 25 s on 16 vCPUs (Intel Xeon).", "a reference gas, relaxed in RPBE in VASP, with its vibrations (1 atoms): 31 s on 16 vCPUs (AMD EPYC).", "a reference gas, relaxed in r²SCAN+rVV10 in VASP, with its vibrations (1 atoms): 80 s on 16 vCPUs (Intel Xeon).", "single points in r²SCAN and r²SCAN+rVV10 in VASP, with Bader charges by critic2, and r²SCAN's levels on the fine mesh, 13 runs (107 to 109 atoms): 1,628 to 9,722 s each on 32 vCPUs (AMD EPYC, Intel Xeon).", "a PBEsol single point in VASP, on the coarse mesh, 13 runs (107 to 109 atoms): 470 to 1,048 s each on 16 vCPUs (AMD EPYC, Intel Xeon).", "a RPBE single point in VASP, on the coarse mesh, 13 runs (107 to 109 atoms): 456 to 1,253 s each on 16 vCPUs (AMD EPYC, Intel Xeon).", "a search for forms and paths with the learned potential PET-MAD-S 1.6, which only proposes structures (109 atoms): 1,442 s on 8 vCPUs (Intel Xeon).", "a search for forms and paths with the learned potential PET-OMat-S 1.0, which only proposes structures (109 atoms): 647 s on 8 vCPUs (Intel Xeon).", "the choice of the next runs, with any further paths from the learned potential PET-MAD-S 1.6, 14 runs: 4 to 60 s each on 4 vCPUs (AMD EPYC, Intel Xeon).", "a r²SCAN single point in VASP, to screen a proposed structure, 89 runs (107 to 109 atoms): 558 to 2,043 s each on 16 vCPUs (AMD EPYC, Intel Xeon).", "a r²SCAN relaxation in VASP, with the guest's force constants, 9 runs (108 to 109 atoms): 1,485 to 2,936 s each on 32 vCPUs (AMD EPYC, Intel Xeon).", "a r²SCAN search for a saddle in VASP, with the guest's force constants and a descent to its ends, 8 runs (109 atoms): 2,225 to 8,078 s each on 32 vCPUs (AMD EPYC, Intel Xeon).", "a r²SCAN search for a saddle in VASP, from an elastic band, with the guest's force constants and a descent to its ends, 2 runs (109 atoms): 5,424 to 6,448 s each on 32 vCPUs (AMD EPYC, Intel Xeon).", "PBEsol single points in VASP, with and without spin, 4 runs (108 to 109 atoms): 1,450 to 2,233 s each on 16 vCPUs (AMD EPYC).", "a search for single sites' forms with the learned potential PET-MAD-S 1.6, which only proposes structures, 2 runs (107 atoms): 235 to 257 s each on 4 vCPUs (Intel Xeon).", "a search for single sites' forms with the learned potential PET-OMat-S 1.0, which only proposes structures, 2 runs (107 atoms): 133 to 168 s each on 4 vCPUs (AMD EPYC, Intel Xeon).", "a r²SCAN relaxation in VASP, 2 runs (107 atoms): 927 to 1,092 s each on 32 vCPUs (AMD EPYC).", "a search for the guest's forms at a vacancy with the learned potential PET-MAD-S 1.6, which only proposes structures, 4 runs (108 atoms): 141 to 221 s each on 8 vCPUs (AMD EPYC, Intel Xeon).", "a search for the guest's forms at a vacancy with the learned potential PET-OMat-S 1.0, which only proposes structures, 2 runs (108 atoms): 106 to 134 s each on 8 vCPUs (Intel Xeon)."]}